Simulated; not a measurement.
{"series": "On bare β-Ga₂O₃(010), a reagent converts the oxide: one Ga atom leaves with CH₃ ligands, and the rest of the reagent stays", "what_changes": "the reagent", "about": "These values are gathered from the members' own records, and the series may have further members that aren't given here. A pair of members is compared in the methods that have both. The methods disagree on it if two put it in opposite orders, each by more than any stated margin, and it's otherwise too close to tell if one is within that margin. Signs are counted likewise. A percentage is null where the mean size is within the margin. Agreement between methods doesn't show that they're right.", "quantities": [{"quantity": "the energy of the conversion, in eV", "methods_and_checks": ["A model of a step in thermal atomic layer etching. Materials and reagents are varied systematically, so this pair needn't be a known or workable etch. Each value is the energy of its equation's right side less the left, so a large positive one is a very unfavourable step. What isn't in square brackets is a gas. Each gas is the one written molecule, though some would condense or form dimers, as those of Al and Ga do strongly. A conversion counts from the free reagent and the bare surface, so it includes the binding of all that stays. The merely adsorbed reagent may lie far lower, so a negative value doesn't show that the oxide is etched. Plane-wave PAW DFT, with no zero-point terms. Learned potentials proposed the structures, r²SCAN+rVV10 converged them, and any other method is a single point on those. RPBE has no dispersion term, so can put a state that dispersion binds, as it does a large adsorbed molecule, far too high. This sort of step hasn't been checked against measurements on surfaces. With two or more ligands on the atom, one search alone can miss a far lower form. "], "members": [{"member": "Al(CH₃)₃", "note": "[surface] + Al(CH₃)₃ → [converted surface] + Ga(CH₃)₃. In the converted surface, 1 of the surface's own O has changed site. That state's energy includes this, on which the methods can differ much. The whole face can rebuild to a lower form.", "r²SCAN+rVV10": -2.27, "HSE06-D3(BJ)": -2.4, "rev-vdW-DF2": -2.21, "RPBE": -2.39, "ωB97M-V": -2.29}, {"member": "B(CH₃)₃", "note": "[surface] + B(CH₃)₃ → [converted surface] + Ga(CH₃)₃. The whole face can rebuild to a lower form.", "r²SCAN+rVV10": -0.87, "HSE06-D3(BJ)": -0.91, "rev-vdW-DF2": -1.07, "RPBE": -1.33, "ωB97M-V": -1.07}, {"member": "Zn(CH₃)₂", "note": "[surface] + 2 Zn(CH₃)₂ → [converted surface, 1 CH₃] + Ga(CH₃)₃. In the converted surface, 1 of the surface's own O has changed site. That state's energy includes this, on which the methods can differ much. The whole face can rebuild to a lower form.", "r²SCAN+rVV10": -2.77, "HSE06-D3(BJ)": -2.87, "rev-vdW-DF2": -2.18, "RPBE": -1.56, "ωB97M-V": -2.73}], "agreement": {"margin": 0.03, "all methods but RPBE": {"on_each_member's_sign": {"agree": 3, "disagree": 0}, "on_each_pair's_order": {"agree": 2, "disagree": 0, "too_close_to_tell": 1}}, "all methods": {"on_each_member's_sign": {"agree": 3, "disagree": 0}, "on_each_pair's_order": {"agree": 2, "disagree": 1}}, "HSE06-D3(BJ) against r²SCAN+rVV10": {"on_each_member's_sign": {"agree": 3, "disagree": 0}, "on_each_pair's_order": {"agree": 3, "disagree": 0}, "mean_difference": -0.09, "mean_absolute_difference_as_percent_of_the_mean_size": 4.6, "mean_absolute_difference_in_changes_between_members_as_percent_of_their_mean_size": 4.7}, "rev-vdW-DF2 against r²SCAN+rVV10": {"on_each_member's_sign": {"agree": 3, "disagree": 0}, "on_each_pair's_order": {"agree": 2, "disagree": 0, "too_close_to_tell": 1}, "mean_difference": 0.15, "mean_absolute_difference_as_percent_of_the_mean_size": 14.4, "mean_absolute_difference_in_changes_between_members_as_percent_of_their_mean_size": 41.6}, "ωB97M-V against r²SCAN+rVV10": {"on_each_member's_sign": {"agree": 3, "disagree": 0}, "on_each_pair's_order": {"agree": 3, "disagree": 0}, "mean_difference": -0.06, "mean_absolute_difference_as_percent_of_the_mean_size": 4.4, "mean_absolute_difference_in_changes_between_members_as_percent_of_their_mean_size": 12.6}, "RPBE against r²SCAN+rVV10": {"on_each_member's_sign": {"agree": 3, "disagree": 0}, "on_each_pair's_order": {"agree": 2, "disagree": 1}, "mean_difference": 0.21, "mean_absolute_difference_as_percent_of_the_mean_size": 30.3, "mean_absolute_difference_in_changes_between_members_as_percent_of_their_mean_size": 87.9}}}]}